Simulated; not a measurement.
{"formula": "Gd3Os2O10", "space_group": "P-1", "property": "orbital make-up of the electronic states", "method": {"name": "r²SCAN, with Löwdin's projections of the states", "program": "our DFT code", "known_error": "In our tests on 61 crystals, our DFT code and VASP agreed within 0.05 eV on a centre and 1 point on a share nine times in ten, but another choice of orbitals often changes a share by 10 to 60% of itself, and typically moves a centre by 0.1 eV, or by 0.3 for an early metal's d and 0.7 for a metal's p."}, "notes": ["Our DFT code projects the states on free atoms' orbitals, made orthogonal by Löwdin's method, and our own script averages over energy, so counts and shares are approximate.", "A shell's centre is the mean energy of the middle 80% of its filled states, over all its element's atoms, and its marks are the means around their 10% and 90% points. Its count includes its share of the bonds, so a formally empty shell has one too.", "What a shell has below the lowest energy that is counted, as in the 2s bands of N, O and F, is left out, so its count can be short.", "r²SCAN puts Gd's filled 4f states about 3 eV too high, and its empty ones too low.", "Energies are from the Fermi level, and states are counted down to −12 eV. A shell may have gaps between its marks, so its centre is a mean and needn't be a level. Weight in a distant band can pull a mark far out, and the centre too.", "Densities of states are of both spins, and are converged to about 5%, except beside narrow peaks and in dips. Those at the Fermi level are averaged over about 0.1 eV, so beside a steep edge they take in its tail.", "The rest of the states lies in shells that aren't named, such as most elements' outer s, or in no orbital, as between the atoms. Most metals' empty p shells aren't projected on, so their neighbours' counts and shares take in part of that weight.", "The d shell of Gd is wide enough to take in part of the neighbours' states, so its weight in the filled states and at the Fermi level can be too high.", "These states are calculated without spin–orbit coupling, which would split Gd 4f and Os 5d.", "The remaining notes are on the crystal's structure and ground state.", "Without a U, r²SCAN can turn an insulating oxide or halide with moments into a metal.", "The magnetic orders were compared without spin–orbit coupling, which is strong on Os, and can change which is lowest.", "r²SCAN can give a metal moments that are too large, or that the real one lacks, and can choose the wrong order."], "caution": "The crystal's structure or ground state is in some doubt; see the notes after the results.", "structure": {"cell": {"a": 5.364, "b": 5.368, "c": 7.062, "alpha": 72.32, "beta": 71.58, "gamma": 89.02}, "sites": [["Gd", "1a", 0, 0, 0], ["Gd", "2i", 0.2571, 0.7504, 0.518], ["Os", "2i", 0.3631, 0.3679, 0.1736], ["O", "2i", 0.075, 0.571, 0.1864], ["O", "2i", 0.1087, 0.0629, 0.2846], ["O", "2i", 0.3104, 0.3517, 0.4632], ["O", "2i", 0.3755, 0.8691, 0.7719], ["O", "2i", 0.3903, 0.3134, 0.9063]], "relaxed_in": "r²SCAN", "starting_structure": "a guess, made by putting other elements into another crystal's structure, and relaxing or resizing it with learned potentials"}, "values": {"filled_shells": {"Gd 5d": {"electrons_per_atom": 1.1, "centre_eV": -4.23, "lower_mark_eV": -6.9, "upper_mark_eV": -1.9}, "Gd 4f": {"electrons_per_atom": 7.1, "centre_eV": -3.89, "lower_mark_eV": -4.2, "upper_mark_eV": -3.4}, "Os 5d": {"electrons_per_atom": 5.2, "centre_eV": -5.58, "lower_mark_eV": -7.5, "upper_mark_eV": -0.8}, "O 2p": {"electrons_per_atom": 4.8, "centre_eV": -3.8, "lower_mark_eV": -6.8, "upper_mark_eV": -1.9}}, "states_at_the_fermi_level_per_eV_per_atom": 0.2, "mean_states_per_eV_per_atom_in_ranges_from_the_fermi_level": {"−1.5 to 0 eV": 0.16, "−0.3 to 0 eV": 0.22, "0 to 0.3 eV": 0.22, "0 to 1.5 eV": 0.22}, "shares_at_the_fermi_level_percent": {"Os 5d": 47, "O 2p": 46, "Gd 5d": 4, "Gd 4f": 1, "the rest": 2}, "states_at_the_fermi_level_per_eV_per_atom_of_its_element": {"Gd 5d": 0.043, "Gd 4f": 0.006, "Os 5d": 0.7, "O 2p": 0.14}}, "ground_state": {"method": "r²SCAN", "program": "our DFT code", "energy_above_hull_meV_per_atom": 18, "magnetic_order": "antiferromagnetic", "kind_of_order_is_decided_in_this_method": false}, "notes_on_the_results": {"notes": ["Within 1.5 eV of the Fermi level the density of states, per eV and atom and averaged over about 0.1 eV, is highest (0.67) at +1.00 eV. It stays above half of that from +0.78 to +1.18 eV. Unaveraged, it is under 0.002, as in a gap or a very light band, from about −1.38 to −0.73 eV.", "The remaining notes are on the crystal's structure and ground state.", "The crystal's relaxation began in space group C2/m with 15 atoms in the primitive cell, and didn't keep that symmetry.", "The magnetic order is undecided, since the lowest states are too close to rank with confidence.", "The ground state's Fermi level lies about 0.3 eV below a gap of about 0.3 eV, with 2 holes between them for every 30 atoms."]}, "run_times": {"this_property": ["Our DFT code, r²SCAN single point with density of states (30 atoms, 140 k-points, 910-point k-mesh for the density of states, spin-polarised): 17 min on 16 vCPUs (Intel Xeon)."]}}